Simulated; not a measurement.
{"material": "P6₃/mmc PtSn(10-10) on Cmc2₁ ZrGeTe₄(010)", "family": "metals on semiconductors and insulators", "design": {"substrate": "ZrGeTe4", "film": "PtSn", "fit": 1}, "method": "One abrupt interface between two stoichiometric slabs in vacuum, at 0 K, with the film strained to the substrate. Indices are on the axes of each space group's standard setting. Each crystal was relaxed beforehand in r²SCAN+rVV10 in VASP. The learned potential PET-MAD ranked its faces and endings, and with D3 chose the arrangement, and but for magnetic metals and some other magnets set the film's thinning and inner displacements and each slab's far face, which DFT holds as they are. r²SCAN+rVV10 in our DFT code (PAW, 480 eV, dipole correction) relaxed up to 6 Å on each side of the interface, and the same atoms of each slab alone, for up to three pairs of endings. The values are those of the pair with the highest work of separation less the cost of its two cuts, which is the potential's less what the bare slabs gain in DFT. Band edges are those of the unstrained bulk crystals in HSE06, plus any spin–orbit shift from r²SCAN in VASP, lined up by the atoms' potentials in each slab's middle, and followed to the interface along any field there.", "check_against_measurements": {"summary": "The barriers were compared with published measurements on 249 pairs, whatever face was measured and with a pair's two barriers related by its measured gap, and were 0.45 eV off for electrons and 0.53 for holes (root mean square), with the largest misses on wide gaps. Their differences between two substrates under one metal beat predicting none, though for electrons only narrowly without the gaps of over 5 eV, but those between two metals on one substrate didn't: they were 0.44 eV off against 0.38, though 70% of those measured at 0.2 eV or more had the right sign. The works were compared with those of 62 pairs, mostly from liquid drops on ceramics or glass and then raised by 28% (the median by which the solid metals' calculated surface energies exceed their liquids' measured surface tensions), and were 0.76 J/m² too high on average, most of all on nitrides, SiC and diamond, and their differences were worse than predicting none (1.04 against 0.54 J/m²). The dipole is unchecked. Where two metals' barriers were calculated to differ by 0.65 eV or more, the measured difference was typically a third of that, so a ranking of metals is the calculation's, and may not hold in real contacts. The 25 electron barriers that were calculated at 0.6 eV or less, with 1.5 eV or more for holes, were 0.5 eV too low on average. About a fifth of the library was added after this comparison: most of its magnets, ordered alloys and semimetals, every crystal of over 24 atoms, and those with Pr, Nd or a noble gas. Eleven electron barriers with those metals, seven of them Cr's, were then 0.77 eV off, or 0.43 without Cr on BN, which was 2.2 eV too low. Three more were stopped unfinished.", "properties": {"electron barrier": {"bar": "missed, with an error in a change of substrate of 0.63 eV, against a bar of 0.40 and 1.31 for predicting no change", "least_change_taken_as_resolved": "0.65 eV"}, "hole barrier": {"bar": "missed, with an error in a change of substrate of 0.80 eV, against a bar of 0.40 and 1.71 for predicting no change", "least_change_taken_as_resolved": "0.8 eV"}}, "failed": {"a barrier's change between two metals on one substrate": "an error of 0.44 eV, against a bar of 0.40 and 0.38 for predicting no change", "work of separation": "an error in a change of 1.04 J/m², against a bar of 0.45 and 0.54 for predicting no change"}}, "known_limit": "Against measurements of liquid metals on crystals with a gap, this method's works of separation did worse than predicting no change. They are those of ideal, clean faces, and can be many times the measured ones, above all on diamond, SiC and nitrides. Our DFT code often warns that a k-mesh, which is shifted off Γ, lacks the crystal's symmetry. For 107 bulk crystals with that warning, the HSE06 gaps were within 0.1 eV of VASP's. Its effect on the slabs is untested.", "warnings": ["Spin–orbit coupling may close or invert ZrGeTe₄'s gap, which these edges don't allow for, so they may be out by a few tenths of an eV.", "Nothing tests how far the two crystals would react in time, or whether this interface could be grown. Other faces, endings or oxygen contents can give very different values."], "substrate": {"formula": "ZrGeTe4", "space_group": "Cmc2_1", "lattice_lengths_A": [3.995, 16.255, 11.091], "face": "(010)", "cells_in_the_ending": 1, "outer_planes_before_relaxing": "Te, Te at 1.3 Å, Te at 1.7 Å, Zr at 2.2 Å", "on_the_relaxed_bare_face": "each element's outermost atom lies at a depth of 0.0 Å for Te, 2.2 Å for Zr and 3.4 Å for Ge", "hse06_gap_eV": 0.64, "r2scan_rvv10_gap_without_spin_orbit_coupling_eV": 0.45, "spin_orbit_coupling_included": true, "bare_ionisation_energy_eV": 4.75, "bare_electron_affinity_eV": 4.12}, "film": {"formula": "PtSn", "space_group": "P6_3/mmc", "lattice_lengths_A": [4.128, 4.128, 5.466], "face": "(10-10)", "cells_in_the_ending": 1, "outer_planes_before_relaxing": "Sn, Pt₂ at 1.2 Å, Sn at 2.4 Å", "on_the_relaxed_bare_face": "each element's outermost atom lies at a depth of 0.0 Å for Sn and 1.2 Å for Pt", "note": "The lattice lengths are the unstrained crystal's, and the bare levels the strained film's.", "bare_work_function_eV": 4.55}, "fit": "2 cells of PtSn(10-10) on 1 of ZrGeTe₄(010), with [1-210] along [100], in 44.3 Å² and 68 atoms; the film is strained by +1.5% and −3.2% in the plane and +1.6% along its normal", "values": {"electron_barrier_eV": 0.35, "hole_barrier_eV": 0.29, "work_of_separation_J_per_m2": 0.72, "shortest_distance_across_A": 2.69, "interface_dipole_eV": 0.08}, "standard_errors": {}, "definitions": {"electron_barrier_eV": "The substrate's conduction edge less the Fermi level.", "hole_barrier_eV": "The Fermi level less the substrate's valence edge.", "work_of_separation_J_per_m2": "The energy to part the interface into two relaxed slabs, with the film still strained.", "shortest_distance_across_A": "The shortest distance between an atom of the substrate and one of the film.", "interface_dipole_eV": "How far joining raises the film's levels against the substrate's, from where a common vacuum level puts them."}, "search": ["the learned potential PET-MAD, with D3's dispersion, relaxed 32 placings, and has a work of separation of 0.85 J/m² for this one", "ZrGeTe₄ ends, before relaxing and in one cell of its face, in Te, Te at 1.3 Å, Te at 1.7 Å, Zr at 2.2 Å", "PtSn ends, before relaxing and in one cell of its face, in Sn, Pt₂ at 1.2 Å, Sn at 2.4 Å"], "other_endings": [], "bonding": "shortest distance across 2.69 Å (Pt–Te, the film's atom first); contacts within 1.17 times their covalent radii and 0.7 Å of both atoms' shortest: Pt–Te 4.5 per nm² at 2.69–2.70 Å, Sn–Te 2.3 per nm² at 3.09 Å", "structure": {"cell_A": [[3.995, 0.0, 0.0], [0.0, 11.091, 0.0], [0.0, 0.0, 51.2]], "symbols": "Te Te Te Zr Te Ge Ge Te Zr Te Te Te Te Te Te Zr Te Ge Ge Te Zr Te Te Te Te Te Te Zr Te Ge Ge Te Zr Te Te Te Sn Pt Pt Sn Sn Pt Pt Sn Sn Pt Pt Sn Sn Pt Pt Sn Sn Pt Pt Sn Sn Pt Pt Sn Sn Pt Pt Sn Sn Pt Pt Sn", "substrate_atoms": 36, "positions_from_the_learned_potential_A": [[0.01, 10.73, 6.62], [0.0, 2.08, 7.86], [1.99, 8.04, 8.22], [2.0, 0.02, 8.75], [2.0, 4.7, 9.86], [3.99, 7.69, 9.98], [2.0, 2.13, 10.66], [0.0, 10.26, 10.78], [4.0, 5.55, 11.89], [4.0, 2.52, 12.41], [2.0, 7.61, 12.74], [2.0, 5.22, 14.07], [2.0, 10.76, 14.67], [2.0, 2.07, 16.0], [0.0, 8.07, 16.33], [4.0, 0.01, 16.85], [0.0, 4.7, 17.98], [2.0, 7.66, 18.08], [0.0, 2.12, 18.79], [2.0, 10.24, 18.88], [2.0, 5.55, 20.02], [2.0, 2.52, 20.54], [4.0, 7.61, 20.87], [4.0, 5.22, 22.2], [4.0, 10.76, 22.79], [4.0, 2.07, 24.13], [2.0, 8.07, 24.46], [2.0, 11.06, 24.94], [2.01, 4.71, 26.21], [0.0, 7.71, 26.26], [1.99, 2.08, 26.75], [0.0, 10.29, 26.98], [0.02, 5.58, 28.29], [0.0, 2.51, 28.52], [2.01, 7.74, 28.74], [2.04, 4.73, 30.36], [2.17, 10.16, 44.58], [0.17, 0.48, 43.44], [0.17, 8.75, 43.43], [2.17, 7.38, 42.23], [0.17, 10.16, 41.12], [2.16, 0.45, 39.87], [2.17, 8.77, 39.87], [0.17, 7.38, 38.63], [2.17, 10.16, 37.51], [0.17, 0.46, 36.25], [0.17, 8.76, 36.26], [2.17, 7.35, 35.03], [0.16, 10.15, 33.92], [2.15, 0.4, 32.69], [2.16, 8.8, 32.72], [0.17, 7.51, 31.42], [2.17, 4.62, 44.58], [0.17, 6.02, 43.44], [0.17, 3.21, 43.43], [2.17, 1.84, 42.23], [0.17, 4.61, 41.12], [2.16, 6.0, 39.87], [2.17, 3.22, 39.87], [0.17, 1.84, 38.63], [2.17, 4.61, 37.51], [0.17, 5.99, 36.3], [0.17, 3.22, 36.28], [2.16, 1.89, 34.98], [0.15, 4.58, 33.92], [2.15, 6.02, 32.72], [2.15, 3.2, 32.58], [0.15, 1.68, 31.49]], "relaxed_positions_A": [[0.01, 10.73, 6.62], [0.0, 2.08, 7.86], [1.99, 8.04, 8.22], [2.0, 0.02, 8.75], [2.0, 4.7, 9.86], [3.99, 7.69, 9.98], [2.0, 2.13, 10.66], [0.0, 10.26, 10.78], [4.0, 5.55, 11.89], [4.0, 2.52, 12.41], [2.0, 7.61, 12.74], [2.0, 5.22, 14.07], [2.0, 10.76, 14.67], [2.0, 2.07, 16.0], [0.0, 8.07, 16.33], [4.0, 0.01, 16.85], [0.0, 4.7, 17.98], [2.0, 7.66, 18.08], [0.0, 2.12, 18.79], [2.0, 10.24, 18.88], [2.0, 5.55, 20.02], [2.0, 2.52, 20.54], [4.0, 7.61, 20.87], [4.0, 5.22, 22.2], [4.0, 10.76, 22.79], [4.0, 2.07, 24.13], [2.0, 8.07, 24.46], [2.0, 11.07, 24.95], [2.01, 4.72, 26.23], [-0.0, 7.69, 26.26], [2.01, 2.09, 26.8], [-0.0, 10.27, 26.98], [0.01, 5.58, 28.3], [0.02, 2.51, 28.58], [1.98, 7.73, 28.81], [2.04, 4.74, 30.39], [2.17, 10.16, 44.64], [0.17, 0.48, 43.5], [0.17, 8.75, 43.5], [2.17, 7.39, 42.29], [0.17, 10.16, 41.18], [2.17, 0.45, 39.93], [2.17, 8.77, 39.94], [0.17, 7.39, 38.7], [2.17, 10.16, 37.58], [0.17, 0.48, 36.31], [0.17, 8.76, 36.31], [2.17, 7.36, 35.07], [0.18, 10.16, 33.98], [2.18, 0.4, 32.76], [2.18, 8.81, 32.79], [0.19, 7.53, 31.53], [2.17, 4.62, 44.64], [0.17, 6.03, 43.5], [0.17, 3.21, 43.5], [2.17, 1.84, 42.29], [0.17, 4.62, 41.18], [2.17, 6.0, 39.93], [2.17, 3.23, 39.94], [0.17, 1.84, 38.7], [2.17, 4.61, 37.58], [0.18, 5.99, 36.34], [0.17, 3.24, 36.33], [2.17, 1.88, 35.02], [0.17, 4.59, 33.95], [2.17, 6.02, 32.76], [2.17, 3.19, 32.6], [0.17, 1.66, 31.54]], "largest_force_eV_per_A": 0.013}, "run_times": ["structure search with the learned potential PET-MAD and D3 (68 atoms): 161 s on 16 vCPUs (AMD EPYC).", "r²SCAN+rVV10 potentials and edges of a bulk crystal in our DFT code (12 atoms): 12 s on 16 vCPUs (AMD EPYC).", "HSE06 band edges of a bulk crystal in our DFT code (12 atoms): 29 s on 16 vCPUs (AMD EPYC).", "r²SCAN+rVV10 relaxation of a slab in our DFT code, 3 runs (32 to 68 atoms): 49 to 250 s each on 16 vCPUs (AMD EPYC, Intel Xeon).", "r²SCAN+rVV10 single point of a slab in our DFT code, 3 runs (32 to 68 atoms): 40 to 256 s each on 16 vCPUs (AMD EPYC, Intel Xeon)."]}